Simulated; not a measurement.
{"title": "Native point defects in ScAl", "crystal": {"formula": "ScAl", "structure": "CsCl type", "space group": "Pm-3m (221)", "r²SCAN conventional cell's edges in Å, and its angles": [3.37, 3.37, 3.37, 90.0, 90.0, 90.0]}, "method": "Plane-wave PAW DFT in our DFT code, in a periodic cell of 108 sites, at the perfect crystal's lattice at 0 K, with no spin–orbit coupling or zero-point energy. The learned potential PET-MAD proposed the starting structures, and gives none of the values. Structures and vibrations are r²SCAN's, without spin, with 0.25 eV of Gaussian smearing and k-points about 0.22 Å⁻¹ apart. Energies are single points on an interpolated mesh that is three times as fine, extrapolated from 0.15 eV of smearing to none, each with a search for lower electronic and magnetic states at 0.31 Å⁻¹. PBEsol and RPBE take those structures, scaled to their own volumes of the crystal. The smooth cutoff's middle is 360 eV in r²SCAN and 360 eV in the others. Each energy is corrected to zero pressure, by r²SCAN's stress and bulk modulus. The vibrations of 3 higher forms were run separately, in 12 minutes on an H100, and aren't among its listed runs.", "lab_check": "This method missed its lab check. The main method differed from the measured values of 12 energies of vacancies' formation and migration by 12% on average; 5 elements' activation energies of self-diffusion by 3% on average; 5 elements' diffusion coefficients at high temperatures by a factor of 6.9 on average (all too low); 7 tracers' activation energies in compounds by 27% on average (5 too high); and 4 tracers' diffusion coefficients in compounds by a factor of 110 on average (all too low). Those are in Al, Co, Cu, Mo, MoSi2, Ni2Si, Ni3Al, NiAl, TiAl and W, and we found no firm value for Ru, Rh or Ir. Only the compounds' tracers were outside our limits. Compounds were taken as exactly stoichiometric, though a slight excess of one element can move their energies by more than these misses.", "our_tests": "In r²SCAN, in five or six crystals of high symmetry, cells of over twice the size moved 24 single defects' formation energies by 2% on average (0.13 eV at most), and 10 vacancies' barriers by 2% (0.08 eV). One of those cells' 9 searches for an interstitial missed its lowest form, by 0.2 eV. Denser k-points moved such energies by under 1% on average, and prefactors by up to threefold. A second search, on another potential, repeated 20 of 20 defects' barriers, and VASP's single points differed on 13 by under 1% on average (0.04 eV at most). A search can still miss a lower form or route. ", "about": "Defects are dilute and in equilibrium, which a real film may be far from at 400 °C or less. All methods take their entropies from r²SCAN's classical harmonic vibrations, with any under 1.0 THz raised to that, and with an even thermal expansion to first order. Electrons' and spins' entropies are left out. A compound's formation energies are effective ones: the slope of the Arrhenius plot of a defect's number at 300 °C, at a fixed composition, which is about zero for the defect that holds an excess. An excess of either element is held in solution, though a real crystal may shed it as another phase. Lengths are in Å, volumes in Å³, charges in e and moments in μB. Bader charges are rough, and are left out where the program found their basins unstable.", "search": "Each unlike site's vacancy or antisite was shaken, and an extra atom was tried in the holes and as dumbbells. DFT relaxed the lowest few of each. A compound's vacancy may fall lower by taking in an atom of the other element, which isn't sought here.", "supercell": [[10.111, 10.111, 0.0], [10.111, 0.0, 10.111], [10.111, -10.111, 0.0]], "perfect crystal, in r²SCAN": {"Al": {"mean Bader charge": -1.28, "mean Bader volume": 25.7}, "Sc": {"mean Bader charge": 1.28, "mean Bader volume": 12.6}}, "sets of far-apart defects that keep the composition, eV": {"the vacancies of one formula unit": {"r²SCAN": 1.68, "PBEsol": 1.87, "RPBE": 1.42}, "one antisite of each kind": {"r²SCAN": 1.95, "PBEsol": 1.94, "RPBE": 1.73}, "Sc's vacancy and interstitial": {"r²SCAN": 4.96, "PBEsol": 4.88, "RPBE": 4.59}, "Al's vacancy and interstitial": {"r²SCAN": 4.24, "PBEsol": 4.3, "RPBE": 3.72}}, "defects": [{"defect": "Al vacancy", "stoichiometric": {"effective formation energy, eV": {"r²SCAN": 0.94, "PBEsol": 1.09, "RPBE": 0.79}, "log10 of its share of the sites at 400 °C": {"r²SCAN": -7.3, "PBEsol": -8.0, "RPBE": -6.2}}, "0.2 at.% more Al": {"effective formation energy, eV": {"r²SCAN": 1.51, "PBEsol": 1.59, "RPBE": 1.31}, "log10 of its share of the sites at 400 °C": {"r²SCAN": -9.1, "PBEsol": -9.7, "RPBE": -7.7}}, "0.2 at.% more Sc": {"effective formation energy, eV": {"r²SCAN": 0.53, "PBEsol": 0.62, "RPBE": 0.44}, "log10 of its share of the sites at 400 °C": {"r²SCAN": -5.6, "PBEsol": -6.2, "RPBE": -4.9}}, "r²SCAN relaxation volume": -3.0, "in r²SCAN": {"parts": [{"part": "Al vacancy", "neighbours": {"Sc": "8 at 2.80", "Al": "6 at 3.38"}, "neighbours in the perfect cell": {"Sc": "8 at 2.92", "Al": "6 at 3.37"}, "neighbours' mean Bader charges": {"Sc": 1.28, "Al": -1.49}}]}, "structure": {"elements, in order": "Al53Sc54", "positions": [[3.3519, -3.3515, -0.0005], [3.3791, -0.0002, -0.0008], [3.3515, -0.0002, 3.3518], [3.3515, 3.3517, 0.0002], [6.7591, -6.7598, 0.0007], [6.7408, -3.3703, 0.0001], [6.7445, -3.3666, 3.3664], [6.738, 0.0005, -0.0002], [6.7408, 0.0002, 3.3702], [6.7595, 0.0001, 6.7593], [6.7409, 3.3703, 0.0001], [6.7442, 3.3667, 3.3669], [6.76, 6.7593, -0.0001], [10.1111, -6.7327, 0.0005], [10.1113, -6.7599, 3.3516], [10.1109, -3.3729, 0.0001], [10.1109, -3.3698, 3.37], [10.1106, -3.3518, 6.7594], [10.1109, 0.0005, -0.0001], [10.111, 0.0, 3.3729], [10.1107, 0.0004, 6.7321], [10.111, 3.3723, -0.0001], [10.1116, 3.3702, 3.37], [10.1113, 3.3512, 6.7596], [10.1109, 6.7328, -0.0003], [10.1115, 6.7598, 3.3513], [13.4547, -6.7672, 3.344], [13.4778, -6.7439, 6.7443], [13.481, -3.3701, 0.0002], [13.4776, -3.3666, 3.3666], [13.4547, -3.344, 6.768], [13.4841, -0.0003, -0.0001], [13.4813, -0.0006, 3.3703], [13.4629, 0.0005, 6.7594], [13.4813, 3.37, -0.0001], [13.4774, 3.367, 3.3667], [13.4542, 3.3435, 6.7673], [13.4542, 6.7678, 3.3432], [13.4778, 6.7446, 6.7446], [16.8788, -6.7678, 6.7675], [16.8791, -3.3434, 3.3436], [16.8561, -3.3669, 6.7447], [16.8431, -0.0003, 0.0002], [16.8703, -0.0005, 3.3519], [16.8518, 0.0, 6.7407], [16.8786, 3.3436, 3.3435], [16.8554, 3.367, 6.7441], [16.8788, 6.7671, 6.7674], [20.2218, -3.3702, 6.7414], [20.2227, -0.0002, 3.3787], [20.2221, 0.0, 6.7384], [20.2221, 3.37, 6.7406], [23.5925, -0.0007, 6.7411], [11.7276, -8.4951, 1.6161], [5.0548, -1.6874, 1.6875], [5.0547, 1.6877, 1.6878], [15.1663, -8.4259, 5.0558], [15.1668, -5.0553, 1.6853], [8.4235, -5.0562, 1.6878], [8.428, -1.6825, 1.6826], [8.4233, -1.6876, 5.0561], [8.4281, 1.683, 1.6829], [8.4235, 1.6877, 5.0559], [18.6059, -8.495, 8.4954], [8.4238, 5.0562, 1.6878], [18.5374, -5.0556, 5.0555], [18.6062, -1.6158, 1.6161], [11.7986, -5.0561, 1.6878], [11.7961, -5.0553, 5.0554], [11.7935, -1.6826, 1.6827], [11.7987, -1.6877, 5.0566], [11.7271, -1.6161, 8.4943], [11.7941, 1.6826, 1.6827], [11.7988, 1.6875, 5.0558], [11.7269, 1.6158, 8.4953], [11.7987, 5.0563, 1.6871], [11.7962, 5.0559, 5.0557], [21.9098, -5.0562, 8.4235], [11.7273, 8.4953, 1.6153], [21.9098, -1.6878, 5.0552], [15.1669, -5.0552, 5.0556], [15.167, -5.0558, 8.426], [15.1672, -1.688, 1.6877], [15.1665, -1.6856, 5.0559], [15.1662, -1.6877, 8.4231], [15.167, 1.6874, 1.688], [15.1666, 1.6853, 5.0553], [15.1659, 1.6881, 8.4232], [15.1663, 5.0556, 1.6853], [15.1664, 5.0557, 5.0554], [15.1664, 5.0556, 8.426], [15.1669, 8.4257, 5.0554], [25.2785, -1.688, 8.4235], [18.5345, -5.0567, 8.4239], [18.5348, -1.6877, 5.055], [18.5392, -1.6827, 8.4285], [18.6061, 1.6157, 1.6163], [18.5344, 1.6874, 5.0547], [18.539, 1.683, 8.4279], [18.537, 5.0555, 5.0553], [18.5346, 5.056, 8.4235], [18.606, 8.4952, 8.4948], [21.9047, -1.6829, 8.4284], [21.91, 1.6875, 5.0551], [21.9051, 1.6827, 8.4279], [21.9095, 5.056, 8.4235], [25.2782, 1.6875, 8.4234]]}}, {"defect": "Sc vacancy", "stoichiometric": {"effective formation energy, eV": {"r²SCAN": 0.74, "PBEsol": 0.78, "RPBE": 0.63}, "log10 of its share of the sites at 400 °C": {"r²SCAN": -6.1, "PBEsol": -6.8, "RPBE": -5.2}}, "0.2 at.% more Al": {"effective formation energy, eV": {"r²SCAN": 0.17, "PBEsol": 0.28, "RPBE": 0.11}, "log10 of its share of the sites at 400 °C": {"r²SCAN": -4.2, "PBEsol": -5.0, "RPBE": -3.7}}, "0.2 at.% more Sc": {"effective formation energy, eV": {"r²SCAN": 1.15, "PBEsol": 1.25, "RPBE": 0.98}, "log10 of its share of the sites at 400 °C": {"r²SCAN": -7.8, "PBEsol": -8.5, "RPBE": -6.5}}, "r²SCAN relaxation volume": -10.5, "in r²SCAN": {"parts": [{"part": "Sc vacancy", "neighbours": {"Al": "8 at 2.55", "Sc": "6 at 3.49"}, "neighbours in the perfect cell": {"Al": "8 at 2.92", "Sc": "6 at 3.37"}, "neighbours' mean Bader charges": {"Al": -0.95, "Sc": 1.27}}]}, "structure": {"elements, in order": "Al54Sc53", "positions": [[0.2128, 0.2124, 0.2126], [3.379, -3.412, -0.0086], [3.1578, 0.2122, 0.2126], [3.1576, 0.2124, 3.1576], [3.1574, 3.1574, 0.2129], [6.6993, -6.7322, -0.0085], [6.7407, -3.3704, 0.0221], [6.7408, -3.3704, 3.3481], [6.7822, -0.0087, -0.0087], [6.7823, -0.0088, 3.379], [6.7407, 0.0223, 6.7406], [6.7822, 3.3788, -0.0084], [6.7822, 3.3788, 3.3787], [6.7406, 6.7407, 0.0221], [10.324, -6.9535, 0.2128], [10.324, -6.9534, 3.1574], [10.1025, -3.3285, -0.0089], [10.1025, -3.3286, 3.3788], [10.1333, -3.3705, 6.7408], [10.0829, -0.0281, -0.0284], [10.0829, -0.0282, 3.3986], [10.1025, -0.0085, 6.699], [10.0829, 3.3984, -0.028], [10.0829, 3.3984, 3.3983], [10.1025, 3.379, 6.6991], [10.1025, 6.699, -0.0086], [10.1025, 6.699, 3.379], [13.2683, -6.9536, 3.1572], [13.4899, -6.7321, 6.7822], [13.49, -3.3285, -0.0087], [13.49, -3.3285, 3.3788], [13.4593, -3.3706, 6.7406], [13.5095, -0.0279, -0.0282], [13.5094, -0.028, 3.3984], [13.49, -0.0084, 6.6991], [13.5095, 3.3983, -0.028], [13.5094, 3.3985, 3.3983], [13.4899, 3.3789, 6.6992], [13.4899, 6.699, 3.379], [13.4592, 6.7406, 6.7407], [16.8516, -6.7629, 6.7405], [16.8516, -3.3703, 3.3481], [16.8515, -3.3706, 6.7404], [16.8104, -0.0085, -0.0087], [16.8103, -0.0086, 3.3789], [16.8517, 0.0224, 6.7406], [16.8103, 3.3789, 3.3788], [16.8517, 3.348, 6.7407], [16.8517, 6.7405, 6.7408], [20.2443, -3.3704, 6.7406], [20.4349, 0.2126, 3.1575], [20.2134, -0.0084, 6.7822], [20.2136, 3.379, 6.7823], [23.6011, -0.0084, 6.7822], [4.9846, -1.6145, 1.6852], [5.1784, 1.6849, 1.6851], [15.0954, -8.4259, 4.9842], [15.0954, -5.1265, 1.6851], [8.497, -5.1264, 1.6851], [8.4152, -1.6958, 1.6851], [8.3972, -1.7139, 5.0842], [8.4735, 1.685, 1.6851], [8.4152, 1.6852, 5.0661], [18.6081, -8.4258, 8.4969], [8.4151, 5.0662, 1.6852], [18.5082, -5.027, 5.0839], [18.6079, -1.6143, 1.6852], [11.7962, -4.9322, 1.685], [11.7961, -5.1264, 4.9844], [11.7962, -1.6373, 1.685], [11.7963, -1.6958, 5.0662], [11.7963, -1.6143, 8.4967], [11.7961, 1.6851, 1.6852], [11.7962, 1.6853, 5.0079], [11.7962, 1.6851, 8.3031], [11.7962, 5.0079, 1.6851], [11.7962, 5.0661, 5.0661], [21.9073, -5.1265, 8.4969], [11.7962, 8.3028, 1.6851], [21.9072, -1.6142, 4.9846], [15.1118, -5.1102, 5.0007], [15.1951, -5.0272, 8.3973], [15.1773, -1.6956, 1.685], [15.1951, -1.7136, 5.0841], [15.1121, -1.6308, 8.4802], [15.1192, 1.6851, 1.6852], [15.1772, 1.6852, 5.066], [15.0955, 1.6852, 8.4969], [15.1772, 5.0661, 1.6851], [15.1952, 5.084, 5.0841], [15.112, 5.0009, 8.4805], [15.112, 8.4802, 5.0011], [25.3062, -1.7137, 8.3972], [18.5914, -5.1101, 8.4803], [18.5914, -1.6307, 5.001], [18.5081, -1.7138, 8.3969], [18.4143, 1.6851, 1.6851], [18.608, 1.6853, 4.9844], [18.5263, 1.6852, 8.4153], [18.5915, 5.001, 5.001], [18.5083, 5.084, 8.3974], [18.5915, 8.4803, 8.4803], [21.9073, -1.6957, 8.415], [21.9073, 1.6852, 5.1783], [21.9073, 1.6853, 8.4734], [21.9073, 5.0661, 8.4153], [25.2884, 1.6853, 8.4152]]}}, {"defect": "Al on Sc's site", "stoichiometric": {"effective formation energy, eV": {"r²SCAN": 1.13, "PBEsol": 0.99, "RPBE": 1.04}, "log10 of its share of the sites at 400 °C": {"r²SCAN": -6.4, "PBEsol": -6.2, "RPBE": -5.6}}, "0.2 at.% more Al": {"effective formation energy, eV": {"r²SCAN": 0.0, "PBEsol": 0.0, "RPBE": 0.0}, "log10 of its share of the sites at 400 °C": {"r²SCAN": -2.7, "PBEsol": -2.7, "RPBE": -2.7}}, "0.2 at.% more Sc": {"effective formation energy, eV": {"r²SCAN": 1.95, "PBEsol": 1.94, "RPBE": 1.73}, "log10 of its share of the sites at 400 °C": {"r²SCAN": -9.9, "PBEsol": -9.7, "RPBE": -8.2}}, "r²SCAN relaxation volume": -5.4, "in r²SCAN": {"parts": [{"part": "Al on Sc's site", "neighbours": {"Al": "8 at 2.82", "Sc": "6 at 3.34"}, "Bader charge": -0.21, "Bader volume": 18.8}]}, "structure": {"elements, in order": "Al55Sc53", "positions": [[0.0562, 0.0551, 0.0547], [3.3674, -3.3763, 0.003], [3.3132, 0.0564, 0.0557], [3.3146, 0.0552, 3.3154], [3.3156, 3.3154, 0.0533], [6.7364, -6.7454, 0.0034], [6.7399, -3.3692, 0.0153], [6.74, -3.3696, 3.3544], [6.7463, 0.0035, 0.0041], [6.746, 0.0033, 3.3663], [6.7409, 0.0136, 6.7405], [6.7461, 3.3664, 0.003], [6.7458, 3.3668, 3.3671], [6.7409, 6.741, 0.0153], [10.1646, -6.7944, 0.0518], [10.1635, -6.7925, 3.3191], [10.1153, -3.3658, 0.0034], [10.1151, -3.3665, 3.3665], [10.1258, -3.3699, 6.7411], [10.1097, -0.0015, -0.0019], [10.1098, -0.0015, 3.3727], [10.1143, 0.0021, 6.7351], [10.1091, 3.3726, -0.0025], [10.109, 3.3727, 3.3732], [10.113, 3.3678, 6.7356], [10.1147, 6.7347, 0.0026], [10.1143, 6.7352, 3.3674], [13.4281, -6.7944, 3.3176], [13.479, -6.7446, 6.7454], [13.4773, -3.3659, 0.004], [13.4778, -3.3661, 3.3657], [13.4679, -3.3697, 6.7414], [13.4823, -0.0009, -0.0013], [13.4824, -0.0012, 3.372], [13.4783, 0.0028, 6.7353], [13.4831, 3.372, -0.0022], [13.4833, 3.3723, 3.3728], [13.4795, 3.3671, 6.7356], [13.4788, 6.7349, 3.3669], [13.4679, 6.7408, 6.7405], [16.8519, -6.7559, 6.7407], [16.852, -3.37, 3.3542], [16.8508, -3.3687, 6.7413], [16.8474, 0.0041, 0.0048], [16.8474, 0.0034, 3.3655], [16.8513, 0.0139, 6.7412], [16.8476, 3.3665, 3.3668], [16.8512, 3.3549, 6.7411], [16.851, 6.7423, 6.7414], [20.2365, -3.3701, 6.7404], [20.2773, 0.0533, 3.3165], [20.2261, 0.0025, 6.7455], [20.2249, 3.3674, 6.7452], [23.5889, 0.0034, 6.7454], [11.7945, -8.4227, 1.6868], [5.0297, -1.6595, 1.6849], [5.0288, 1.6855, 1.6852], [15.1422, -8.4266, 5.0307], [15.1421, -5.0806, 1.6847], [8.4499, -5.0796, 1.6845], [8.4251, -1.6868, 1.6853], [8.4201, -1.6918, 5.0607], [8.4274, 1.6855, 1.6854], [8.4242, 1.6848, 5.0573], [18.5616, -8.4269, 8.4503], [8.4244, 5.0569, 1.6851], [18.53, -5.0489, 5.0616], [18.5629, -1.6604, 1.6846], [11.7958, -5.0842, 1.6848], [11.7971, -5.0798, 5.0315], [11.796, -1.6841, 1.6853], [11.7966, -1.6875, 5.0569], [11.7965, -1.6602, 8.4512], [11.7958, 1.686, 1.6854], [11.7962, 1.6855, 5.0553], [11.7958, 1.6854, 8.4503], [11.7963, 5.0543, 1.6853], [11.7965, 5.0572, 5.0577], [21.9075, -5.08, 8.4496], [11.7965, 8.4508, 1.6851], [21.9079, -1.661, 5.0305], [15.152, -5.0701, 5.0404], [15.1732, -5.05, 8.42], [15.1677, -1.6864, 1.685], [15.1726, -1.6911, 5.0602], [15.1506, -1.6689, 8.4424], [15.1654, 1.6856, 1.6855], [15.1686, 1.6847, 5.0569], [15.1413, 1.6844, 8.4514], [15.1684, 5.0565, 1.685], [15.1736, 5.0614, 5.0613], [15.1516, 5.0406, 8.4415], [15.1511, 8.4416, 5.0397], [25.2832, -1.6906, 8.421], [18.5512, -5.0698, 8.4411], [18.5519, -1.6699, 5.0401], [18.5313, -1.6911, 8.4204], [18.5658, 1.6858, 1.6857], [18.5614, 1.6842, 5.0312], [18.5356, 1.6849, 8.4239], [18.5509, 5.0414, 5.041], [18.5304, 5.0616, 8.4194], [18.5525, 8.4415, 8.4419], [21.9077, -1.687, 8.4242], [21.9068, 1.6856, 5.0292], [21.9071, 1.6854, 8.4265], [21.9077, 5.0569, 8.4235], [25.2794, 1.6846, 8.4243]]}}, {"defect": "Sc on Al's site", "stoichiometric": {"effective formation energy, eV": {"r²SCAN": 0.82, "PBEsol": 0.94, "RPBE": 0.7}, "log10 of its share of the sites at 400 °C": {"r²SCAN": -6.1, "PBEsol": -6.2, "RPBE": -5.3}}, "0.2 at.% more Al": {"effective formation energy, eV": {"r²SCAN": 1.95, "PBEsol": 1.94, "RPBE": 1.74}, "log10 of its share of the sites at 400 °C": {"r²SCAN": -9.8, "PBEsol": -9.7, "RPBE": -8.2}}, "0.2 at.% more Sc": {"effective formation energy, eV": {"r²SCAN": 0.0, "PBEsol": 0.0, "RPBE": 0.0}, "log10 of its share of the sites at 400 °C": {"r²SCAN": -2.7, "PBEsol": -2.7, "RPBE": -2.7}}, "r²SCAN relaxation volume": 13.0, "in r²SCAN": {"parts": [{"part": "Sc on Al's site", "neighbours": {"Sc": "8 at 2.98", "Al": "6 at 3.26"}, "Bader charge": 1.08, "Bader volume": 13.4}]}, "structure": {"elements, in order": "Al53Sc55", "positions": [[3.3897, -3.389, 0.0006], [3.2607, 0.0002, 0.0008], [3.3894, -0.0005, 3.3885], [3.3884, 3.3889, 0.001], [6.7222, -6.7216, -0.0006], [6.7327, -3.3783, -0.0008], [6.7432, -3.368, 3.368], [6.7545, 0.0007, -0.0003], [6.7334, 0.0, 3.3779], [6.7216, 0.0007, 6.7219], [6.7333, 3.3779, -0.0003], [6.7438, 3.3685, 3.3683], [6.7216, 6.7211, -0.001], [10.1114, -6.8501, -0.0001], [10.1109, -6.7215, 3.3891], [10.1109, -3.3558, -0.0005], [10.1102, -3.3773, 3.3779], [10.1116, -3.3889, 6.7223], [10.1111, 0.0, 0.0001], [10.1103, -0.0008, 3.3559], [10.1114, -0.0003, 6.8508], [10.1115, 3.3558, -0.0001], [10.1109, 3.3783, 3.3779], [10.1122, 3.3889, 6.7219], [10.1109, 6.851, -0.0005], [10.1103, 6.7221, 3.3892], [13.4935, -6.7277, 3.3827], [13.4786, -6.7433, 6.7425], [13.4896, -3.3778, 0.0003], [13.4794, -3.3678, 3.3679], [13.4939, -3.3829, 6.7277], [13.4677, 0.0002, 0.0011], [13.4894, -0.0005, 3.3775], [13.5001, 0.0, 6.7216], [13.4887, 3.3775, 0.0007], [13.4788, 3.3683, 3.368], [13.493, 3.3827, 6.7271], [13.4945, 6.7281, 3.3825], [13.4794, 6.7435, 6.7432], [16.8388, -6.7285, 6.7281], [16.8396, -3.3838, 3.3835], [16.8538, -3.368, 6.7433], [16.9622, 0.0006, -0.0002], [16.8337, 0.0002, 3.3894], [16.844, 0.0004, 6.733], [16.8397, 3.3832, 3.3836], [16.8541, 3.3679, 6.7429], [16.8384, 6.7274, 6.7288], [20.2226, -3.3769, 6.7336], [20.2211, -0.0007, 3.2601], [20.2224, -0.0005, 6.755], [20.2229, 3.3778, 6.7333], [23.6004, 0.0, 6.7328], [11.8334, -8.3884, 1.7236], [5.0495, -1.6736, 1.6734], [5.0493, 1.6742, 1.674], [15.1664, -8.4151, 5.0549], [15.1669, -5.0556, 1.6959], [8.4372, -5.0616, 1.6734], [8.4205, -1.6901, 1.6894], [8.4368, -1.6738, 5.0626], [8.421, 1.6901, 1.69], [8.4377, 1.6736, 5.0619], [18.4995, -8.3879, 8.3878], [8.4378, 5.0619, 1.6732], [18.5266, -5.0556, 5.0564], [18.4982, -1.7238, 1.7226], [11.7844, -5.0612, 1.6737], [11.8066, -5.0553, 5.0553], [11.801, -1.6902, 1.69], [11.7845, -1.6737, 5.0616], [11.8346, -1.7231, 8.3884], [11.8008, 1.6898, 1.6906], [11.7843, 1.6731, 5.0612], [11.8341, 1.7228, 8.3882], [11.7844, 5.0622, 1.6735], [11.8067, 5.0563, 5.0553], [21.8962, -5.0615, 8.4374], [11.8337, 8.3877, 1.723], [21.8961, -1.6736, 5.0488], [15.1665, -5.0557, 5.0556], [15.166, -5.0558, 8.415], [15.1739, -1.6738, 1.6738], [15.1669, -1.6959, 5.0554], [15.16, -1.6734, 8.4372], [15.1737, 1.6739, 1.674], [15.1665, 1.6958, 5.0552], [15.1597, 1.6741, 8.4371], [15.1669, 5.0552, 1.696], [15.1665, 5.0555, 5.0556], [15.1658, 5.0547, 8.4151], [15.1669, 8.4151, 5.0555], [25.2842, -1.6732, 8.4378], [18.5487, -5.0618, 8.4368], [18.5484, -1.6738, 5.0494], [18.5317, -1.6897, 8.4211], [18.4991, 1.7236, 1.723], [18.5491, 1.6737, 5.0495], [18.5323, 1.69, 8.4208], [18.5264, 5.0558, 5.056], [18.549, 5.0615, 8.4373], [18.4985, 8.388, 8.3876], [21.9127, -1.6897, 8.4214], [21.8956, 1.6732, 5.0486], [21.9125, 1.6896, 8.4211], [21.8961, 5.062, 8.4377], [25.2838, 1.6737, 8.4377], [-0.0004, -0.0005, -0.0001]]}}, {"defect": "Al interstitial", "stoichiometric": {"effective formation energy, eV": {"r²SCAN": 3.33, "PBEsol": 3.22, "RPBE": 2.99}, "log10 of its share of the sites at 400 °C": {"r²SCAN": -21.9, "PBEsol": -21.5, "RPBE": -19.4}}, "0.2 at.% more Al": {"effective formation energy, eV": {"r²SCAN": 2.76, "PBEsol": 2.72, "RPBE": 2.47}, "log10 of its share of the sites at 400 °C": {"r²SCAN": -20.1, "PBEsol": -19.7, "RPBE": -17.9}}, "0.2 at.% more Sc": {"effective formation energy, eV": {"r²SCAN": 3.74, "PBEsol": 3.69, "RPBE": 3.34}, "log10 of its share of the sites at 400 °C": {"r²SCAN": -23.6, "PBEsol": -23.2, "RPBE": -20.6}}, "r²SCAN relaxation volume": 28.8, "in r²SCAN": {"parts": [{"part": "Al interstitial", "neighbours": {"Al": "1 at 2.30, 3 at 2.77", "Sc": "1 at 2.49, 3 at 2.77"}, "Bader charge": -0.83, "Bader volume": 20.0}], "dumbbell": "Al and Al share Al's site, 2.30 Å apart along about ⟨-111⟩.", "other atoms far off any site, with that distance": [["Al", 1.15], ["Sc", 0.73], ["Sc", 0.72]]}}, {"defect": "Al interstitial", "stoichiometric": {"effective formation energy, eV": {"r²SCAN": 3.3, "PBEsol": 3.29, "RPBE": 2.93}, "log10 of its share of the sites at 400 °C": {"r²SCAN": -21.2, "PBEsol": -21.6, "RPBE": -18.4}}, "0.2 at.% more Al": {"effective formation energy, eV": {"r²SCAN": 2.73, "PBEsol": 2.8, "RPBE": 2.41}, "log10 of its share of the sites at 400 °C": {"r²SCAN": -19.4, "PBEsol": -19.9, "RPBE": -17.0}}, "0.2 at.% more Sc": {"effective formation energy, eV": {"r²SCAN": 3.7, "PBEsol": 3.77, "RPBE": 3.28}, "log10 of its share of the sites at 400 °C": {"r²SCAN": -22.9, "PBEsol": -23.4, "RPBE": -19.7}}, "r²SCAN relaxation volume": 34.3, "in r²SCAN": {"parts": [{"part": "Al interstitial", "neighbours": {"Al": "1 at 2.30, 2 at 2.60", "Sc": "2 at 2.60, 4 at 2.92"}, "Bader charge": -1.17, "Bader volume": 21.4}], "dumbbell": "Al and Al share Al's site, 2.30 Å apart along about ⟨1-10⟩.", "other atoms far off any site, with that distance": [["Al", 1.15]]}, "structure": {"elements, in order": "Al55Sc54", "positions": [[3.3491, -3.3492, 0.0001], [3.3356, -0.1965, -0.0003], [3.4058, 0.0683, 3.4239], [3.271, 3.2712, -0.0001], [6.7616, -6.7615, -0.0001], [6.7626, -3.3483, 0.0001], [6.6384, -3.4724, 3.4491], [6.7734, -0.0444, -0.0001], [6.7107, 0.0109, 3.3839], [6.7052, -0.068, 6.6873], [6.7959, 3.3153, -0.0002], [6.7644, 3.3466, 3.243], [6.8399, 6.84, 0.0001], [9.9144, -6.7754, 0.0], [10.179, -6.7055, 3.424], [10.0667, -3.3375, 0.0001], [10.1217, -3.4002, 3.3841], [10.043, -3.4055, 6.6869], [10.1111, 0.0, -0.0001], [10.111, 0.0002, 3.4277], [10.1112, -0.0002, 6.6314], [10.1555, 3.3378, -0.0002], [10.1003, 3.4004, 3.3841], [10.179, 3.4059, 6.687], [10.3077, 6.7755, -0.0001], [10.0429, 6.7054, 3.4239], [13.3974, -6.8249, 3.2432], [13.5836, -6.6384, 6.6618], [13.426, -3.315, 0.0002], [13.4578, -3.3467, 3.243], [13.6836, -3.5725, 6.5965], [13.4485, 0.0444, -0.0001], [13.5114, -0.0105, 3.384], [13.5167, 0.0682, 6.6871], [13.4593, 3.3485, -0.0001], [13.5835, 3.4725, 3.4492], [13.3972, 3.2865, 6.8679], [13.6832, 6.539, 3.5141], [13.4576, 6.7645, 6.8678], [16.6498, -6.5387, 6.597], [16.9359, -3.2862, 3.243], [16.7495, -3.4725, 6.6618], [16.8864, 0.1966, -0.0001], [16.8164, -0.068, 3.4239], [16.8217, 0.0107, 6.727], [16.6495, 3.5726, 3.5143], [16.8753, 3.347, 6.8681], [16.9357, 6.825, 6.8678], [20.2328, -3.4003, 6.7268], [20.2216, 0.0005, 3.4796], [20.222, 0.0001, 6.6834], [20.2113, 3.4005, 6.7269], [23.6224, -0.0107, 6.727], [0.814, -0.8139, -0.0008], [-0.814, 0.814, 0.0005], [11.619, -8.6033, 1.6228], [5.0984, -1.7249, 1.7277], [5.0307, 1.636, 1.63], [15.1953, -8.3964, 5.0379], [15.1666, -5.0556, 1.5956], [8.3859, -5.0125, 1.7279], [8.4091, -1.7018, 1.7397], [8.3953, -1.7154, 5.0175], [8.4646, 1.6466, 1.6878], [8.3895, 1.7215, 5.0217], [18.279, -8.168, 8.0533], [8.4751, 5.0803, 1.6302], [18.5074, -5.0842, 5.0377], [18.7144, -1.5078, 1.6227], [11.7469, -5.0804, 1.6304], [11.8256, -5.0269, 5.0377], [11.7574, -1.6463, 1.688], [11.8326, -1.7214, 5.0214], [12.0544, -1.9433, 8.0527], [11.8129, 1.7021, 1.7396], [11.8266, 1.7157, 5.0176], [11.6186, 1.508, 8.4881], [11.8361, 5.0127, 1.7279], [11.8256, 5.0843, 5.0731], [21.858, -5.0801, 8.4808], [12.0539, 8.1683, 2.0578], [21.9434, -1.7212, 5.0892], [15.1667, -5.0556, 4.7565], [15.1664, -5.0553, 8.5059], [15.1914, -1.6358, 1.6303], [15.1379, -1.7145, 5.0377], [15.2095, -1.7251, 8.3832], [15.1235, 1.7252, 1.7277], [15.1952, 1.7147, 5.0732], [15.1417, 1.636, 8.4807], [15.1665, 5.0556, 1.6052], [15.1664, 5.0557, 5.3543], [15.1664, 5.0558, 8.5154], [15.1378, 8.3966, 5.0731], [25.3023, -1.636, 8.4809], [18.497, -5.0124, 8.3832], [18.5064, -1.7155, 5.0935], [18.5201, -1.702, 8.3713], [18.2786, 1.9434, 2.0581], [18.5004, 1.7216, 5.0896], [18.5756, 1.6465, 8.4231], [18.5074, 5.027, 5.0732], [18.5862, 5.0806, 8.4806], [18.7142, 8.6033, 8.4882], [21.8685, -1.6465, 8.423], [21.9377, 1.7156, 5.0936], [21.924, 1.702, 8.3712], [21.9472, 5.0126, 8.3831], [25.2346, 1.7252, 8.3833]]}}, {"defect": "Sc on Al's site and Al interstitial, which the Sc interstitial can turn into", "stoichiometric": {"effective formation energy, eV": {"r²SCAN": 3.85, "PBEsol": 3.87, "RPBE": 3.41}, "log10 of its share of the sites at 400 °C": {"r²SCAN": -24.9, "PBEsol": -24.6, "RPBE": -21.6}}, "0.2 at.% more Al": {"effective formation energy, eV": {"r²SCAN": 4.42, "PBEsol": 4.37, "RPBE": 3.93}, "log10 of its share of the sites at 400 °C": {"r²SCAN": -26.8, "PBEsol": -26.4, "RPBE": -23.1}}, "0.2 at.% more Sc": {"effective formation energy, eV": {"r²SCAN": 3.44, "PBEsol": 3.4, "RPBE": 3.06}, "log10 of its share of the sites at 400 °C": {"r²SCAN": -23.2, "PBEsol": -22.9, "RPBE": -20.3}}, "r²SCAN relaxation volume": 41.4, "in r²SCAN": {"parts": [{"part": "Sc on Al's site", "neighbours": {"Al": "1 at 2.86, 2 at 3.18, 1 at 3.23, 2 at 3.33", "Sc": "1 at 2.93, 2 at 3.00, 2 at 3.03, 2 at 3.06, 1 at 3.17"}, "Bader charge": 1.13, "Bader volume": 13.2}, {"part": "Al interstitial", "neighbours": {"Al": "1 at 2.30, 2 at 2.77", "Sc": "1 at 2.49, 1 at 2.76, 2 at 2.78, 1 at 2.86"}, "Bader charge": -0.98, "Bader volume": 21.0}], "dumbbell": "Al and Al share Al's site, 2.30 Å apart along about ⟨1-11⟩.", "the parts' distances from each other, from an antisite's lattice site": [2.87], "other atoms far off any site, with that distance": [["Al", 1.12], ["Sc", 0.75], ["Sc", 0.71]]}, "structure": {"elements, in order": "Al54Sc55", "positions": [[3.6413, -3.6421, 0.2893], [3.2605, 0.0696, 0.0113], [3.3973, -0.0109, 3.3802], [3.3642, 3.3421, -0.049], [6.7414, -6.741, -0.0386], [6.7345, -3.4628, 0.08], [6.766, -3.3699, 3.3865], [6.769, 0.0016, 0.0018], [6.7359, -0.0471, 3.3881], [6.7553, 0.1434, 6.552], [6.6561, 3.4553, -0.0074], [6.4668, 3.6443, 3.115], [6.7703, 6.7483, -0.0486], [10.1131, -6.8733, 0.0133], [10.1072, -6.7157, 3.4152], [10.1236, -3.3521, 0.0018], [10.1259, -3.4133, 3.3524], [10.3, -3.3541, 6.8746], [10.0627, 0.048, -0.0056], [9.9288, 0.183, 3.4011], [9.4722, 0.6388, 6.0778], [10.1088, 3.342, 0.0012], [10.1584, 3.3744, 3.3885], [9.9676, 3.3555, 6.553], [10.0407, 6.8507, 0.011], [10.1226, 6.7134, 3.3808], [13.5218, -6.6364, 3.3041], [13.4894, -6.7466, 6.7546], [13.3724, -3.2609, -0.0971], [13.4476, -3.337, 3.3633], [13.4647, -3.3537, 6.6883], [13.4637, -0.0127, 0.0018], [13.5239, -0.0142, 3.3524], [13.4656, -0.1888, 6.8748], [13.5739, 3.3762, 0.0797], [13.4804, 3.3448, 3.3865], [13.5111, 3.398, 6.7457], [13.562, 6.6592, 3.3404], [13.4572, 6.7649, 6.7706], [16.8104, -6.6995, 6.7918], [16.7482, -3.4104, 3.3045], [16.8575, -3.3778, 6.7541], [16.9847, -0.0032, 0.0138], [16.8269, 0.0041, 3.4155], [16.8607, -0.0426, 6.7552], [16.9165, 3.3057, 3.5247], [16.8458, 3.3763, 6.7303], [16.8247, 6.7119, 6.7444], [20.2031, -3.3715, 6.7066], [20.2464, -0.0233, 3.2678], [20.2179, 0.0043, 6.7481], [20.2643, 3.361, 6.7556], [23.5943, 0.0192, 6.7064], [0.6863, -0.6845, -2.6961], [11.8397, -8.3746, 1.759], [5.0578, -1.653, 1.6657], [5.0647, 1.6615, 1.6819], [15.0951, -8.3492, 4.9909], [15.0126, -4.9005, 1.5175], [8.4536, -5.1051, 1.6987], [8.432, -1.6873, 1.6923], [8.4664, -1.7492, 5.0792], [8.3408, 1.7704, 1.6268], [8.0049, 2.1058, 4.6687], [18.5227, -8.4123, 8.4157], [8.4498, 5.0464, 1.6825], [18.4607, -4.9841, 4.9914], [18.4868, -1.7281, 1.76], [11.7756, -5.0498, 1.6278], [11.8188, -5.0651, 5.0613], [11.7328, -1.6216, 1.7239], [11.7363, -1.6254, 4.9932], [12.2379, -2.1272, 8.8424], [11.7981, 1.679, 1.6918], [11.8607, 1.6449, 5.0808], [11.7798, 1.7483, 8.3194], [11.7634, 5.0528, 1.6653], [11.8141, 5.061, 5.0627], [21.8408, -5.0967, 8.3932], [11.8747, 8.3471, 1.7613], [21.9152, -1.6928, 5.0339], [15.1573, -5.046, 5.081], [15.1383, -5.0272, 8.4052], [15.1609, -1.6644, 1.6285], [15.1757, -1.7076, 5.061], [15.2385, -1.7435, 8.5108], [15.2164, 1.6574, 1.6987], [15.1263, 1.6352, 5.1223], [15.1717, 1.6506, 8.4246], [15.3269, 4.8947, 1.8426], [15.1759, 5.046, 5.0784], [15.1283, 5.0951, 8.4123], [15.1606, 8.4078, 5.0618], [25.3195, -1.6187, 8.3929], [18.5689, -5.0631, 8.4356], [18.5318, -1.6944, 5.0317], [18.53, -1.7137, 8.444], [18.5134, 1.7088, 1.7369], [18.582, 1.6399, 5.0866], [18.5053, 1.7164, 8.4166], [18.5871, 5.0955, 5.1221], [18.5715, 5.0509, 8.4242], [18.4746, 8.443, 8.3181], [21.8622, -1.6396, 8.3906], [21.9167, 1.6907, 5.032], [21.9359, 1.6918, 8.4441], [21.9653, 4.9835, 8.5108], [25.286, 1.6528, 8.4359], [0.0868, -0.0869, 0.0361]]}}, {"defect": "Sc on Al's site and Al interstitial, which the Sc interstitial can turn into", "stoichiometric": {"effective formation energy, eV": {"r²SCAN": 3.89, "PBEsol": 4.01, "RPBE": 3.39}, "log10 of its share of the sites at 400 °C": {"r²SCAN": -24.6, "PBEsol": -25.1, "RPBE": -20.9}}, "0.2 at.% more Al": {"effective formation energy, eV": {"r²SCAN": 4.46, "PBEsol": 4.51, "RPBE": 3.91}, "log10 of its share of the sites at 400 °C": {"r²SCAN": -26.5, "PBEsol": -26.9, "RPBE": -22.4}}, "0.2 at.% more Sc": {"effective formation energy, eV": {"r²SCAN": 3.48, "PBEsol": 3.54, "RPBE": 3.05}, "log10 of its share of the sites at 400 °C": {"r²SCAN": -22.9, "PBEsol": -23.3, "RPBE": -19.6}}, "r²SCAN relaxation volume": 47.5, "in r²SCAN": {"parts": [{"part": "Sc on Al's site", "neighbours": {"Al": "1 at 2.72, 1 at 3.18, 2 at 3.21, 2 at 3.27", "Sc": "2 at 2.96, 2 at 3.01, 2 at 3.06, 2 at 3.18"}}, {"part": "Al interstitial", "neighbours": {"Al": "1 at 2.31, 1 at 2.57, 1 at 2.62", "Sc": "2 at 2.60, 4 at 2.91"}}], "dumbbell": "Al and Al share Al's site, 2.31 Å apart along about ⟨110⟩.", "the parts' distances from each other, from an antisite's lattice site": [4.3], "other atoms far off any site, with that distance": [["Al", 1.15]]}}, {"defect": "Sc interstitial", "stoichiometric": {"effective formation energy, eV": {"r²SCAN": 4.22, "PBEsol": 4.1, "RPBE": 3.96}, "log10 of its share of the sites at 400 °C": {"r²SCAN": -28.6, "PBEsol": -27.3, "RPBE": -26.8}}, "0.2 at.% more Al": {"effective formation energy, eV": {"r²SCAN": 4.79, "PBEsol": 4.6, "RPBE": 4.48}, "log10 of its share of the sites at 400 °C": {"r²SCAN": -30.5, "PBEsol": -29.1, "RPBE": -28.2}}, "0.2 at.% more Sc": {"effective formation energy, eV": {"r²SCAN": 3.81, "PBEsol": 3.63, "RPBE": 3.62}, "log10 of its share of the sites at 400 °C": {"r²SCAN": -26.9, "PBEsol": -25.6, "RPBE": -25.5}}, "r²SCAN relaxation volume": 34.3, "in r²SCAN": {"parts": [{"part": "Sc interstitial", "neighbours": {"Sc": "1 at 2.20, 2 at 2.85", "Al": "2 at 2.61, 4 at 2.97"}, "Bader charge": 0.72, "Bader volume": 13.0, "moment": 0.23}], "dumbbell": "Sc and Sc share Sc's site, 2.20 Å apart along about ⟨101⟩.", "other atoms far off any site, with that distance": [["Sc", 1.1]]}}], "run_times": ["r²SCAN relaxation of the crystal, and its stresses in each functional, in our DFT code (2 atoms): 22 s on 16 vCPUs (AMD EPYC).", "r²SCAN relaxation in our DFT code (108 atoms): 13 s on 16 vCPUs (AMD EPYC).", "r²SCAN single point, with a search for lower electronic states, in our DFT code (108 atoms): 353 s on 16 vCPUs (AMD EPYC).", "PBEsol single point, with a search for lower electronic states, in our DFT code (108 atoms): 149 s on 16 vCPUs (AMD EPYC).", "RPBE single point, with a search for lower electronic states, in our DFT code (108 atoms): 196 s on 16 vCPUs (AMD EPYC).", "r²SCAN vibrations in our DFT code, 7 runs (107 to 109 atoms): 9 to 330 s each on one H200.", "search for forms on a learned potential, 6 runs (107 to 109 atoms): 36 to 94 s each on 16 vCPUs (AMD EPYC, Intel Xeon).", "r²SCAN single points on proposed structures in our DFT code, 6 runs (107 to 109 atoms): 36 to 116 s each on 16 vCPUs (AMD EPYC).", "r²SCAN relaxation in our DFT code, 9 runs (107 to 109 atoms): 7 to 16 s each on one H200.", "r²SCAN single point, with a search for lower electronic states, in our DFT code, 9 runs (107 to 109 atoms): 16 to 38 s each on one H200.", "PBEsol single point, with a search for lower electronic states, in our DFT code, 9 runs (107 to 109 atoms): 12 to 21 s each on one H200.", "RPBE single point, with a search for lower electronic states, in our DFT code, 9 runs (107 to 109 atoms): 12 to 18 s each on one H200.", "r²SCAN vibrations, for some of the atoms, in our DFT code, 2 runs (109 atoms): 82 to 83 s each on one H100."]}